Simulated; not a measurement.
{"material": "R3m MoS₂(0001) on I4₁/a SrZnF₄(101)", "family": "junctions of semiconductors and insulators", "design": {"substrate": "SrZnF4", "film": "MoS2 R3m", "fit": 1}, "method": "One abrupt interface between two stoichiometric slabs in vacuum, at 0 K, with the film strained to the substrate. Indices are on the axes of each space group's standard setting. Each crystal was relaxed beforehand in r²SCAN+rVV10 in VASP. The learned potential PET-MAD ranked its faces and endings, and with D3 chose the arrangement, and but for magnetic metals and some other magnets set the film's thinning and inner displacements and each slab's far face, which DFT holds as they are. r²SCAN+rVV10 in our DFT code (PAW, 480 eV, dipole correction) relaxed up to 6 Å on each side of the interface, and the same atoms of each slab alone, for up to three pairs of endings. The values are those of the pair with the highest work of separation less the cost of its two cuts, which is the potential's less what the bare slabs gain in DFT. Band edges are those of the unstrained bulk crystals in HSE06, plus any spin–orbit shift from r²SCAN in VASP, lined up by the atoms' potentials in each slab's middle, and followed to the interface along any field there.", "check_against_measurements": {"summary": "The valence offsets were compared with published measurements on 103 pairs, whatever face was measured, and the conduction offsets on 40, many of them derived from measured gaps. They were 0.91 and 0.93 eV off (root mean square). Half of the valence offsets were within 0.38 eV, but 19 missed by over 1 eV, and the worst by 3.9 eV. Sorted afterwards, those with a face that is said to be made neutral by a partly filled plane, or with a warning of a field, did no better than predicting no change, and those with a gap of over 6 eV were about 1.2 eV off. The work and the dipole are unchecked. About a fifth of the library was added after this comparison: most of its magnets, ordered alloys and semimetals, every crystal of over 24 atoms, and those with Pr, Nd or a noble gas.", "properties": {"valence offset": {"bar": "missed, with a mean error in a change of 0.92 eV, against a bar of 0.35 and 1.76 for predicting no change", "least_change_taken_as_resolved": "0.95 eV"}, "conduction offset": {"bar": "missed, with a mean error in a change of 0.70 eV, against a bar of 0.35 and 1.42 for predicting no change", "least_change_taken_as_resolved": "0.95 eV"}}}, "known_limit": "Our DFT code often warns that a k-mesh, which is shifted off Γ, lacks the crystal's symmetry. For 107 bulk crystals with that warning, the HSE06 gaps were within 0.1 eV of VASP's. Its effect on the slabs is untested.", "warnings": ["Nothing tests how far the two crystals would react in time, or whether this interface could be grown. Other faces, endings or oxygen contents can give very different values."], "substrate": {"formula": "SrZnF4", "space_group": "I4_1/a", "lattice_lengths_A": [5.427, 5.427, 11.55], "face": "(101)", "cells_in_the_ending": 1, "outer_planes_before_relaxing": "F, Zn at 0.4 Å, F at 0.8 Å, F at 1.2 Å", "on_the_relaxed_bare_face": "each element's outermost atom lies at a depth of 0.0 Å for F, 0.8 Å for Zn and 1.4 Å for Sr", "hse06_gap_eV": 7.66, "r2scan_rvv10_gap_without_spin_orbit_coupling_eV": 5.89, "spin_orbit_coupling_included": true, "bare_ionisation_energy_eV": 9.94, "bare_electron_affinity_eV": 2.28}, "film": {"formula": "MoS2", "space_group": "R3m", "lattice_lengths_A": [3.178, 3.178, 18.608], "face": "(0001)", "cells_in_the_ending": 1, "outer_planes_before_relaxing": "S, Mo at 1.6 Å", "on_the_relaxed_bare_face": "each element's outermost atom lies at a depth of 0.0 Å for S and 1.6 Å for Mo", "note": "The lattice lengths are the unstrained crystal's, and the bare levels the strained film's.", "hse06_gap_eV": 1.41, "r2scan_rvv10_gap_without_spin_orbit_coupling_eV": 1.02, "spin_orbit_coupling_included": true, "bare_ionisation_energy_eV": 5.71, "bare_electron_affinity_eV": 4.3}, "fit": "8 cells of MoS₂(0001) on 2 of SrZnF₄(101), with [10-10] along [010], in 69.3 Å² and 192 atoms; the film is strained by +0.4% and −1.4% in the plane and +0.7% along its normal", "values": {"valence_offset_eV": 3.36, "conduction_offset_eV": -2.88, "work_of_separation_J_per_m2": 0.31, "shortest_distance_across_A": 2.64, "interface_dipole_eV": -0.86, "alignment": "straddling (type I), with the lower conduction edge in MoS₂ and the higher valence edge in MoS₂"}, "standard_errors": {}, "definitions": {"valence_offset_eV": "The film's valence edge less the substrate's.", "conduction_offset_eV": "The film's conduction edge less the substrate's.", "work_of_separation_J_per_m2": "The energy to part the interface into two relaxed slabs, with the film still strained.", "shortest_distance_across_A": "The shortest distance between an atom of the substrate and one of the film.", "interface_dipole_eV": "How far joining raises the film's levels against the substrate's, from where a common vacuum level puts them."}, "search": ["the learned potential PET-MAD, with D3's dispersion, relaxed 32 placings, and has a work of separation of 0.31 J/m² for this one", "SrZnF₄ ends, before relaxing and in one cell of its face, in F, Zn at 0.4 Å, F at 0.8 Å, F at 1.2 Å", "MoS₂ ends, before relaxing and in one cell of its face, in S, Mo at 1.6 Å"], "other_endings": [], "bonding": "shortest distance across 2.64 Å (S–Zn, the film's atom first); contacts within 1.17 times their covalent radii and 0.7 Å of both atoms' shortest: S–Zn 1.4 per nm² at 2.64 Å", "structure": {"cell_A": [[5.427, 0.0, 0.0], [0.0, 12.762, 0.0], [0.0, 0.0, 56.0]], "symbols": "F Zn F F Sr F F Sr F F Zn F F Zn F F Sr F F Sr F F Zn F F Zn F F Sr F F Sr F F Zn F F Zn F F Sr F F Sr F F Zn F F Zn F F Sr F F Sr F F Zn F F Zn F F Sr F F Sr F F Zn F F Zn F F Sr F F Sr F F Zn F F Zn F F Sr F F Sr F F Zn F S Mo S S Mo S S Mo S S Mo S S Mo S S Mo S S Mo S S Mo S S Mo S S Mo S S Mo S S Mo S S Mo S S Mo S S Mo S S Mo S S Mo S S Mo S S Mo S S Mo S S Mo S S Mo S S Mo S S Mo S S Mo S S Mo S S Mo S S Mo S S Mo S S Mo S S Mo S S Mo S", "substrate_atoms": 96, "positions_from_the_learned_potential_A": [[4.4, 0.72, 6.66], [5.37, 2.12, 7.43], [1.28, 3.64, 7.42], [4.2, 3.66, 7.66], [0.18, 5.72, 8.03], [1.43, 1.21, 8.29], [4.24, 1.17, 9.3], [2.67, 3.14, 9.39], [3.73, 5.38, 9.82], [0.99, 4.76, 10.17], [0.09, 0.46, 10.59], [1.32, 1.88, 11.02], [4.05, 3.1, 11.44], [0.0, 4.38, 11.8], [4.52, 0.29, 12.23], [4.52, 5.87, 12.6], [2.71, 1.77, 13.02], [1.37, 3.86, 13.05], [4.06, 3.44, 14.23], [2.71, 5.53, 14.25], [0.91, 1.43, 14.67], [3.62, 0.63, 15.04], [0.0, 2.92, 15.48], [1.37, 4.21, 15.88], [4.06, 5.39, 16.31], [2.71, 0.31, 16.71], [4.52, 2.59, 17.14], [1.8, 1.79, 17.52], [2.71, 4.07, 17.93], [1.37, 6.17, 17.96], [4.06, 5.75, 19.14], [5.43, 1.46, 19.16], [0.91, 3.74, 19.58], [3.62, 2.94, 19.96], [0.01, 5.25, 20.38], [4.15, 0.07, 20.76], [1.41, 1.3, 21.21], [2.7, 2.66, 21.61], [4.58, 4.93, 22.08], [1.84, 4.09, 22.52], [0.05, 0.02, 22.86], [4.19, 2.11, 22.69], [1.26, 1.78, 24.15], [5.31, 3.76, 24.12], [1.23, 5.79, 24.6], [4.11, 5.8, 24.91], [2.61, 0.81, 25.16], [3.71, 2.36, 25.36], [1.69, 7.1, 6.66], [2.65, 8.51, 7.43], [3.99, 10.02, 7.42], [1.49, 10.04, 7.66], [2.89, 12.1, 8.03], [4.15, 7.59, 8.29], [1.52, 7.55, 9.3], [5.38, 9.52, 9.39], [1.02, 11.76, 9.82], [3.7, 11.14, 10.17], [2.8, 6.84, 10.59], [4.04, 8.26, 11.02], [1.34, 9.48, 11.44], [2.71, 10.76, 11.8], [1.8, 6.67, 12.23], [1.8, 12.25, 12.6], [0.0, 8.15, 13.02], [4.08, 10.24, 13.05], [1.35, 9.82, 14.23], [5.43, 11.91, 14.25], [3.62, 7.81, 14.67], [0.91, 7.01, 15.04], [2.71, 9.3, 15.48], [4.08, 10.59, 15.88], [1.35, 11.77, 16.31], [0.0, 6.69, 16.71], [1.8, 8.97, 17.14], [4.52, 8.17, 17.52], [0.0, 10.45, 17.93], [4.08, 12.55, 17.96], [1.35, 12.13, 19.14], [2.71, 7.84, 19.16], [3.62, 10.12, 19.58], [0.91, 9.32, 19.96], [2.73, 11.63, 20.37], [1.46, 6.43, 20.77], [4.14, 7.65, 21.18], [5.4, 9.02, 21.62], [1.87, 11.31, 22.07], [4.55, 10.51, 22.44], [2.78, 6.4, 22.86], [1.48, 8.48, 22.69], [4.19, 8.25, 23.94], [2.67, 10.14, 24.07], [3.9, 12.25, 24.59], [1.35, 12.01, 24.9], [0.02, 7.24, 25.03], [1.34, 8.55, 25.37], [2.51, 6.72, 49.34], [0.7, 6.72, 47.79], [2.51, 6.72, 46.23], [3.38, 5.12, 43.19], [1.57, 5.12, 41.64], [3.39, 5.12, 40.08], [1.58, 5.12, 36.95], [2.48, 6.72, 35.39], [1.58, 5.12, 33.83], [2.46, 6.72, 30.84], [0.65, 6.7, 29.27], [2.46, 6.69, 27.71], [2.51, 9.91, 49.34], [0.7, 9.91, 47.79], [2.51, 9.91, 46.23], [3.38, 8.31, 43.19], [1.57, 8.31, 41.64], [3.39, 8.31, 40.08], [1.58, 8.31, 36.95], [2.48, 9.91, 35.39], [1.58, 8.31, 33.83], [2.46, 9.91, 30.81], [0.65, 9.91, 29.24], [2.48, 9.91, 27.7], [5.22, 8.31, 49.34], [3.41, 8.31, 47.79], [5.23, 8.32, 46.23], [0.67, 6.72, 43.19], [4.28, 6.72, 41.64], [0.67, 6.72, 40.08], [4.29, 6.72, 36.95], [5.19, 8.31, 35.39], [4.29, 6.72, 33.83], [5.17, 8.31, 30.81], [3.35, 8.29, 29.26], [5.15, 8.28, 27.71], [2.51, 0.34, 49.34], [0.7, 0.34, 47.79], [2.51, 0.34, 46.23], [3.38, 11.5, 43.19], [1.57, 11.5, 41.64], [3.39, 11.5, 40.08], [1.58, 11.5, 36.95], [2.48, 0.34, 35.39], [1.58, 11.5, 33.83], [2.47, 0.32, 30.82], [0.64, 0.32, 29.27], [2.47, 0.36, 27.71], [5.22, 11.5, 49.34], [3.41, 11.5, 47.79], [5.23, 11.51, 46.23], [0.67, 9.91, 43.19], [4.28, 9.91, 41.64], [0.67, 9.91, 40.08], [4.29, 9.91, 36.95], [5.19, 11.5, 35.39], [4.29, 9.91, 33.83], [5.18, 11.48, 30.82], [3.38, 11.49, 29.25], [5.18, 11.5, 27.69], [2.51, 3.53, 49.34], [0.7, 3.53, 47.79], [2.51, 3.53, 46.23], [3.38, 1.93, 43.19], [1.57, 1.93, 41.64], [3.39, 1.93, 40.08], [1.58, 1.93, 36.95], [2.48, 3.53, 35.39], [1.58, 1.93, 33.83], [2.47, 3.52, 30.86], [0.66, 3.51, 29.31], [2.46, 3.53, 27.73], [5.22, 1.93, 49.34], [3.41, 1.93, 47.79], [5.23, 1.93, 46.23], [0.67, 0.34, 43.19], [4.28, 0.34, 41.64], [0.67, 0.34, 40.08], [4.29, 0.34, 36.95], [5.19, 1.93, 35.39], [4.29, 0.34, 33.83], [5.18, 1.91, 30.85], [3.37, 1.94, 29.28], [5.2, 1.93, 27.74], [5.22, 5.12, 49.34], [3.41, 5.12, 47.79], [5.23, 5.12, 46.23], [0.67, 3.53, 43.19], [4.28, 3.53, 41.64], [0.67, 3.53, 40.08], [4.29, 3.53, 36.95], [5.19, 5.12, 35.39], [4.29, 3.53, 33.83], [5.18, 5.12, 30.85], [3.36, 5.11, 29.29], [5.18, 5.09, 27.74]], "relaxed_positions_A": [[4.4, 0.72, 6.66], [5.37, 2.12, 7.43], [1.28, 3.64, 7.42], [4.2, 3.66, 7.66], [0.18, 5.72, 8.03], [1.43, 1.21, 8.29], [4.24, 1.17, 9.3], [2.67, 3.14, 9.39], [3.73, 5.38, 9.82], [0.99, 4.76, 10.17], [0.09, 0.46, 10.59], [1.32, 1.88, 11.02], [4.05, 3.1, 11.44], [0.0, 4.38, 11.8], [4.52, 0.29, 12.23], [4.52, 5.87, 12.6], [2.71, 1.77, 13.02], [1.37, 3.86, 13.05], [4.06, 3.44, 14.23], [2.71, 5.53, 14.25], [0.91, 1.43, 14.67], [3.62, 0.63, 15.04], [0.0, 2.92, 15.48], [1.37, 4.21, 15.88], [4.06, 5.39, 16.31], [2.71, 0.31, 16.71], [4.52, 2.59, 17.14], [1.8, 1.79, 17.52], [2.71, 4.07, 17.93], [1.37, 6.17, 17.96], [4.06, 5.75, 19.14], [5.43, 1.46, 19.16], [0.91, 3.74, 19.58], [3.62, 2.94, 19.96], [0.01, 5.24, 20.38], [4.13, 0.09, 20.76], [1.4, 1.3, 21.21], [2.69, 2.66, 21.6], [4.55, 4.91, 22.07], [1.81, 4.1, 22.49], [0.04, 0.02, 22.85], [4.14, 2.09, 22.71], [1.27, 1.8, 24.1], [5.3, 3.76, 24.11], [1.23, 5.79, 24.58], [4.12, 5.81, 24.89], [2.61, 0.82, 25.11], [3.71, 2.35, 25.37], [1.69, 7.1, 6.66], [2.65, 8.51, 7.43], [3.99, 10.02, 7.42], [1.49, 10.04, 7.66], [2.89, 12.1, 8.03], [4.15, 7.59, 8.29], [1.52, 7.55, 9.3], [5.38, 9.52, 9.39], [1.02, 11.76, 9.82], [3.7, 11.14, 10.17], [2.8, 6.84, 10.59], [4.04, 8.26, 11.02], [1.34, 9.48, 11.44], [2.71, 10.76, 11.8], [1.8, 6.67, 12.23], [1.8, 12.25, 12.6], [0.0, 8.15, 13.02], [4.08, 10.24, 13.05], [1.35, 9.82, 14.23], [5.43, 11.91, 14.25], [3.62, 7.81, 14.67], [0.91, 7.01, 15.04], [2.71, 9.3, 15.48], [4.08, 10.59, 15.88], [1.35, 11.77, 16.31], [0.0, 6.69, 16.71], [1.8, 8.97, 17.14], [4.52, 8.17, 17.52], [0.0, 10.45, 17.93], [4.08, 12.55, 17.96], [1.35, 12.13, 19.14], [2.71, 7.84, 19.16], [3.62, 10.12, 19.58], [0.91, 9.32, 19.96], [2.72, 11.62, 20.38], [1.44, 6.44, 20.77], [4.13, 7.66, 21.18], [5.39, 9.04, 21.61], [1.82, 11.28, 22.05], [4.51, 10.52, 22.42], [2.78, 6.4, 22.85], [1.42, 8.45, 22.72], [4.17, 8.26, 23.93], [2.65, 10.14, 24.07], [3.9, 12.24, 24.59], [1.35, 12.04, 24.88], [0.03, 7.26, 24.98], [1.34, 8.55, 25.39], [2.52, 6.71, 49.44], [0.71, 6.71, 47.88], [2.53, 6.71, 46.32], [3.4, 5.12, 43.29], [1.58, 5.12, 41.73], [3.4, 5.12, 40.17], [1.59, 5.12, 37.04], [2.49, 6.71, 35.48], [1.59, 5.12, 33.93], [2.46, 6.72, 30.84], [0.66, 6.71, 29.27], [2.47, 6.7, 27.71], [2.52, 9.9, 49.44], [0.71, 9.9, 47.88], [2.53, 9.9, 46.32], [3.4, 8.31, 43.29], [1.58, 8.31, 41.73], [3.4, 8.31, 40.17], [1.59, 8.31, 37.04], [2.49, 9.9, 35.48], [1.59, 8.31, 33.93], [2.46, 9.91, 30.81], [0.65, 9.91, 29.24], [2.48, 9.91, 27.69], [5.24, 8.31, 49.44], [3.42, 8.31, 47.88], [5.24, 8.31, 46.32], [0.68, 6.71, 43.29], [4.3, 6.71, 41.73], [0.69, 6.71, 40.17], [4.3, 6.71, 37.04], [5.2, 8.31, 35.48], [4.3, 6.71, 33.93], [5.18, 8.32, 30.81], [3.35, 8.3, 29.26], [5.16, 8.28, 27.7], [2.52, 0.33, 49.44], [0.71, 0.33, 47.88], [2.53, 0.33, 46.32], [3.4, 11.5, 43.29], [1.58, 11.5, 41.73], [3.4, 11.5, 40.17], [1.59, 11.5, 37.04], [2.49, 0.33, 35.48], [1.59, 11.5, 33.93], [2.48, 0.33, 30.81], [0.65, 0.33, 29.26], [2.48, 0.36, 27.71], [5.24, 11.5, 49.44], [3.42, 11.5, 47.88], [5.24, 11.5, 46.32], [0.68, 9.9, 43.29], [4.3, 9.9, 41.73], [0.69, 9.9, 40.17], [4.3, 9.9, 37.04], [5.2, 11.5, 35.48], [4.3, 9.9, 33.93], [5.18, 11.49, 30.81], [3.38, 11.5, 29.25], [5.19, 11.5, 27.68], [2.52, 3.52, 49.44], [0.71, 3.52, 47.88], [2.53, 3.52, 46.32], [3.4, 1.93, 43.29], [1.58, 1.93, 41.73], [3.4, 1.93, 40.17], [1.59, 1.93, 37.04], [2.49, 3.52, 35.48], [1.59, 1.93, 33.93], [2.48, 3.52, 30.85], [0.66, 3.52, 29.3], [2.46, 3.54, 27.73], [5.24, 1.93, 49.44], [3.42, 1.93, 47.88], [5.24, 1.93, 46.32], [0.68, 0.33, 43.29], [4.3, 0.33, 41.73], [0.69, 0.33, 40.17], [4.3, 0.33, 37.04], [5.2, 1.93, 35.48], [4.3, 0.33, 33.93], [5.19, 1.91, 30.84], [3.38, 1.94, 29.28], [5.2, 1.94, 27.73], [5.24, 5.12, 49.44], [3.42, 5.12, 47.88], [5.24, 5.12, 46.32], [0.68, 3.52, 43.29], [4.3, 3.52, 41.73], [0.69, 3.52, 40.17], [4.3, 3.52, 37.04], [5.2, 5.12, 35.48], [4.3, 3.52, 33.93], [5.18, 5.12, 30.84], [3.37, 5.12, 29.28], [5.18, 5.1, 27.73]], "largest_force_eV_per_A": 0.074}, "run_times": ["structure search with the learned potential PET-MAD and D3 (192 atoms): 240 s on 16 vCPUs (Intel Xeon).", "r²SCAN+rVV10 potentials and edges of a bulk crystal in our DFT code, 2 runs (3 to 12 atoms): 9 to 11 s each on 16 vCPUs (AMD EPYC, Intel Xeon).", "HSE06 band edges of a bulk crystal in our DFT code, 2 runs (3 to 12 atoms): 17 to 19 s each on 16 vCPUs (AMD EPYC).", "r²SCAN+rVV10 relaxation of a slab in our DFT code, 3 runs (96 to 192 atoms): 68 to 1,137 s each on 16 vCPUs (Intel Xeon).", "r²SCAN+rVV10 single point of a slab in our DFT code, 3 runs (96 to 192 atoms): 54 to 323 s each on 16 vCPUs (Intel Xeon)."]}